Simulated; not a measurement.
{"property": "local vibrational modes of a defect", "host": "Hf₀.₅Zr₀.₅O₂ in hafnia's polar orthorhombic form, with Hf and Zr in alternate (001) planes", "formula": "HfZrO4", "defect": "a vacancy of O paired with an interstitial H", "symbol": "v_O–H_i", "charge": "-1", "space_group_of_the_host": "Pc", "series": ["Local modes of an interstitial H paired with another defect, in Hf₀.₅Zr₀.₅O₂ in hafnia's polar orthorhombic form, with Hf and Zr in alternate (001) planes", "Local modes of v_O–H_i in Hf₀.₅Zr₀.₅O₂ in hafnia's polar orthorhombic form, with Hf and Zr in alternate (001) planes, by charge", "Local modes of v_O–H_i(-1) across hosts"], "method": "Every value is calculated by DFT, and not measured, in the plane-wave PAW program VASP 6.6.1, and is in the meta-GGA r²SCAN unless it's under another method's name. The cell has 96 sites, on the lattice of r²SCAN in our DFT code, with one mean-value k-point, a cutoff of 500 eV and the PAW files H_GW, Hf_sv_GW, O_GW_new and Zr_sv_GW. Its charge has a uniform background, and its forces no correction for that. Each run began with a rough one in PBEsol, from neutral atoms, whose mismatch in charge can set off a BRMIX warning there. The form and spin that it starts from were the lowest at this charge in HSE06, in a search of many sites, shapes and spins in our DFT code, on an earlier build, in which this charge is stable for some Fermi levels. That leaves out states whose carrier spreads into the host's bands. Such a search misses a lower form in about 4% of cases. r²SCAN relaxed that start, and moved the light atom (H#1) by ±0.02 Å along three axes. The other force constants began as the perfect supercell's in r²SCAN, with guessed springs for new bonds. Those that a local mode needs were then calculated, by further moves along it, until at least 95% of it lay along calculated moves. That analysis is by our own code. To compare methods, the screened hybrid HSE06 and the GGAs PBEsol and RPBE were each set to relax the defect in that cell, and to move it there along the highest of those modes, up to three (only the highest of a degenerate set), allowing for a small change in their shape. All keep that one lattice. Each method's own would change its values. There is no dispersion term, spin–orbit coupling, temperature or zero-point expansion of the lattice.", "lab_check": "For modes of H, r²SCAN passed a check against 43 measured lines, mostly stretches, in Si, Ge, III–V and II–VI compounds and oxides. Taking the anharmonic fundamental where one is given, it was 3.3% off on average and 12% at worst, and its changes between defects in one host were 15% off, with the right sign in all 61 that were over 3%. Ten of those stretches have only a harmonic value, which was 5% too high on average. With the same anharmonic shifts, HSE06 was about 4% off (mostly too high), PBEsol 6% (mostly too low) and RPBE 3%. Over both H and heavier atoms, 45 isotope shifts were 4.6% off. Most of the measured lines were read in abstracts, reviews and tables, and no mode in a gap of the host's bands was among them.", "known_error": "In 95 defects in oxides, nitrides and other crystals with wide gaps, a cell of about twice this size changed local modes by 0.5% on average and 2.6% at most, but for one that relaxed otherwise. A 2×2×2 k-mesh changed those of about 120 defects by 0.2% on average and 3% at most. Harder PAW files at 950 eV changed 115 defects' modes by 0.5% on average and 7% at most. Moving every atom changed three defects' by at most 0.2%. A mode near a band's edge can count as local in one cell and not in another, and one can be missed if it's weakly localised, above all in a gap, or if it lies mostly on a displaced neighbour. Under 1,000 cm⁻¹ HSE06's values, which come from its forces, are now and then rough. ", "definitions": "A local mode here lies outside the perfect crystal's phonon bands (over 1% above their top, or in a gap and 2.5% clear of them), and has at least 30% of its kinetic energy on the light atoms and their neighbours. The defect's other atoms may have modes of their own, which are given apart, and only where they were calculated and lie over 2% above the bands. The point group is that of the atoms within about 3 Å of the defect, to 0.05 Å. Modes that it makes degenerate are given as one, at their mean, since the cell's shape and its k-points can split them, and can lower the point group too. Wavenumbers are harmonic unless they're called anharmonic, and are for each element's commonest isotope. Whether a mode shows in infrared absorption or Raman scattering isn't calculated. A light atom's force constants and own wavenumbers are with every other atom held, along its three principal axes, and aren't lines of a spectrum. Its quartiles are those of the wavenumbers among which its kinetic energy along that axis is shared once all atoms move. Inside the host's bands these are rough, since they rest mostly on the perfect crystal's force constants, and are no sharp lines. A small v is a vacancy.", "structure_in_r²SCAN": {"shape": "One H lies between the sites, with 1 Hf at 1.98 Å, 2 Zr at 2.08 to 2.16 Å and 1 O at 2.37 Å. A 4-fold site of O is empty, 0.81 Å from the H.", "point_group": "C1", "atoms_Å": {"H#1": "0.000 0.000 0.000", "Hf#2": "1.149 0.484 1.539", "Zr#3": "-1.839 0.320 -0.917", "Zr#4": "0.619 -1.877 -0.883", "O#5": "-0.352 -0.574 -2.276", "O#6": "2.157 -0.968 0.323", "O#7": "0.227 2.220 0.926"}, "largest_force_left_eV/Å": 0.009}, "electrons_in_r²SCAN": {"net_spin_μB": 0, "least_gap_within_one_spin_at_the_k_point_eV": 1.13, "energies_of_other_net_spins_above_it_unrelaxed_eV": {"2 μB": 0.79}}, "top_of_the_host's_phonon_bands_in_r²SCAN": "784 cm⁻¹, from the force constants of a perfect cell of 144 sites. Those lack the long-range field of the longest longitudinal optical waves, which may lie higher, or in a gap. Without that field a gap among the optical bands can also close, and a mode in it then isn't listed.", "local_modes": [{"r²SCAN_wavenumber_cm⁻¹": 1597, "degeneracy": 1, "lies": "104% above the host's phonon bands", "shares_of_its_kinetic_energy": {"H#1": 0.99}, "moves_for_a_longest_of_1": {"H#1": "-0.66 -0.20 -0.72"}, "changes_of_bonds_with_those_moves": {"H#1–Hf#2": 1.0, "H#1–Zr#3": -0.87, "H#1–Zr#4": -0.28, "H#1–O#5": -0.85, "H#1–O#6": 0.62, "H#1–O#7": 0.53}, "isotopes_in_r²SCAN": [{"change": "D in place of H at H#1", "wavenumber_cm⁻¹": 1137, "shift_cm⁻¹": -460.1, "ratio_of_H's_to_D's": 1.405}], "by_method_cm⁻¹": {"r²SCAN": 1597, "HSE06": 1588, "PBEsol": 1549, "RPBE": 1608}, "methods'_range_as_%_of_their_mean": 3.7}, {"r²SCAN_wavenumber_cm⁻¹": 1130, "degeneracy": 1, "lies": "44% above the host's phonon bands", "shares_of_its_kinetic_energy": {"H#1": 0.96}, "moves_for_a_longest_of_1": {"H#1": "-0.56 0.77 0.30"}, "changes_of_bonds_with_those_moves": {"H#1–Zr#3": -0.48, "H#1–Zr#4": 0.95, "H#1–O#5": 0.4, "H#1–O#6": 0.81, "H#1–O#7": -0.8}, "isotopes_in_r²SCAN": [{"change": "D in place of H at H#1", "wavenumber_cm⁻¹": 819, "shift_cm⁻¹": -311.1, "ratio_of_H's_to_D's": 1.38}], "by_method_cm⁻¹": {"r²SCAN": 1130, "HSE06": 1147, "PBEsol": 1139, "RPBE": 1123}, "methods'_range_as_%_of_their_mean": 2.2}], "light_atoms_in_r²SCAN": [{"atom": "H#1", "neighbours_Å": {"Hf#2": 1.981, "Zr#3": 2.08, "Zr#4": 2.164, "O#5": 2.373, "O#6": 2.386, "O#7": 2.416}, "principal_axes": [{"axis": "-0.66 -0.20 -0.72", "force_constant_eV/Å²": 9.36, "own_wavenumber_cm⁻¹": 1589, "quartiles_cm⁻¹": [1600, 1600, 1600]}, {"axis": "-0.56 0.77 0.30", "force_constant_eV/Å²": 4.58, "own_wavenumber_cm⁻¹": 1111, "quartiles_cm⁻¹": [1130, 1130, 1130]}, {"axis": "-0.50 -0.60 0.62", "force_constant_eV/Å²": 1.16, "own_wavenumber_cm⁻¹": 559, "quartiles_cm⁻¹": [490, 600, 620]}], "harmonic_zero_point_energy_saved_by_D_meV": 58}], "bonds_by_method_Å": {"H#1–Hf#2": {"r²SCAN": 1.981, "HSE06": 1.992, "PBEsol": 1.997, "RPBE": 1.977}}, "host_crystal": {"primitive_cell_Å": ["0.0000 5.0511 0.0000", "-0.0077 0.0000 5.0781", "5.2654 0.0000 -0.0080"], "supercell_matrices": {"96 sites": [[0, 0, 2], [1, 2, 0], [-2, 0, 1]]}}, "run_times": ["r²SCAN relaxation, force constants and local modes, in VASP, in the small cell (96 atoms): 2,564 s on 16 vCPUs (AMD EPYC).", "HSE06 relaxation and displacements, in VASP, in the small cell (96 atoms): 5,576 s on 32 vCPUs (Intel Xeon).", "PBEsol relaxation and displacements, in VASP, in the small cell (96 atoms): 979 s on 16 vCPUs (AMD EPYC).", "RPBE relaxation and displacements, in VASP, in the small cell (96 atoms): 1,194 s on 16 vCPUs (AMD EPYC).", "r²SCAN single point at another spin, in VASP, in the small cell (96 atoms): 385 s on 16 vCPUs (AMD EPYC)."]}